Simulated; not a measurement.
{"series": "Adsorption of ethyl compounds, EtX, on bare β-Ga₂O₃(010)", "what_changes": "the head group X", "about": "These values are gathered from the members' own records, and the series may have further members that aren't given here. A pair of members is compared in the methods that have both. The methods disagree on it if two put it in opposite orders, each by more than any stated margin, and it's otherwise too close to tell if one is within that margin. Signs are counted likewise. A percentage is null where the mean size is within the margin. Agreement between methods doesn't show that they're right.", "quantities": [{"quantity": "adsorption energy, in eV", "methods_and_checks": ["Plane-wave PAW DFT, with one adsorbate in a periodic slab's cell. A learned potential proposed the poses, r²SCAN+rVV10 relaxed the best, and the other functionals took its lowest structure, which they relaxed again on metals and left as it was elsewhere, so another form may be lower in them. Each value is for the lowest structure found in which the adsorbate stays whole, counted from the clean slab and the free adsorbate, and is negative for binding. A member that reacted in every start, or in effect in its lowest structure, is missing. Reactions weren't searched for and no barrier was calculated, so a member with no remark on a lower product may be only metastable too. Members can also differ in their cell, as each one's coverage shows, and unlike surfaces in their slab's thickness and in how fully they're ended."], "members": [{"member": "C2H6", "note": "0.7 per nm²; no bond to the surface; counted from a metastable form of the clean slab", "r²SCAN+rVV10": -0.63, "rev-vdW-DF2": -0.42, "RPBE-D3": -0.34, "HSE06-D3": -0.57, "ωB97M-V": -0.61}, {"member": "EtOH", "note": "0.7 per nm²; O bonded to the surface's Ga at 1.94 Å, hydrogen-bonded; counted from a metastable form of the clean slab", "r²SCAN+rVV10": -2.02, "rev-vdW-DF2": -1.76, "RPBE-D3": -1.59, "HSE06-D3": -1.92, "ωB97M-V": -1.96}, {"member": "EtSH", "note": "0.7 per nm²; S bonded to the surface's Ga at 2.38 Å, hydrogen-bonded; counted from a metastable form of the clean slab; the search also met a lower product of a reaction, at -2.98 eV in r²SCAN+rVV10; its class is unchecked against measurements", "r²SCAN+rVV10": -1.7, "rev-vdW-DF2": -1.49, "RPBE-D3": -1.4, "HSE06-D3": -1.68, "ωB97M-V": -1.6}], "agreement": {"margin": 0.05, "all methods": {"on_each_member's_sign": {"agree": 3, "disagree": 0}, "on_each_pair's_order": {"agree": 3, "disagree": 0}}, "rev-vdW-DF2 against r²SCAN+rVV10": {"on_each_member's_sign": {"agree": 3, "disagree": 0}, "on_each_pair's_order": {"agree": 3, "disagree": 0}, "mean_difference": 0.227, "mean_absolute_difference_as_percent_of_the_mean_size": 15.6, "mean_absolute_difference_in_changes_between_members_as_percent_of_their_mean_size": 3.6}, "RPBE-D3 against r²SCAN+rVV10": {"on_each_member's_sign": {"agree": 3, "disagree": 0}, "on_each_pair's_order": {"agree": 3, "disagree": 0}, "mean_difference": 0.34, "mean_absolute_difference_as_percent_of_the_mean_size": 23.4, "mean_absolute_difference_in_changes_between_members_as_percent_of_their_mean_size": 10.1}, "HSE06-D3 against r²SCAN+rVV10": {"on_each_member's_sign": {"agree": 3, "disagree": 0}, "on_each_pair's_order": {"agree": 3, "disagree": 0}, "mean_difference": 0.06, "mean_absolute_difference_as_percent_of_the_mean_size": 4.1, "mean_absolute_difference_in_changes_between_members_as_percent_of_their_mean_size": 5.8}, "ωB97M-V against r²SCAN+rVV10": {"on_each_member's_sign": {"agree": 3, "disagree": 0}, "on_each_pair's_order": {"agree": 3, "disagree": 0}, "mean_difference": 0.06, "mean_absolute_difference_as_percent_of_the_mean_size": 4.1, "mean_absolute_difference_in_changes_between_members_as_percent_of_their_mean_size": 5.8}}}]}